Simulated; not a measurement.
{"subject": "a clean grain boundary", "material": "TiC (rock salt)", "boundary": "Σ43 (335)[1-10] symmetric tilt boundary", "method": "Plane-wave PAW DFT in our DFT code, at 0 K, without vibrations or spin–orbit coupling. The cell is a periodic bicrystal of 72 atoms, with two equivalent boundaries about 12 Å apart. r²SCAN relaxed its atoms (to 0.01 eV/Å, from a shaken start in place of the program's test for saddles) and its third vector, with the other two held at r²SCAN's bulk lattice. The boundary's energy is the bicrystal's excess over the perfect crystal, on the same k-points in the plane. The work of separation is the energy to part one boundary into two faces in 2 times its repeat, so it has no plastic work and no larger reconstruction. The faces are as the cut leaves them, and may keep part of the boundary. They may also be rough, or rebuild within that repeat as they relax. r²SCAN relaxed the faces on a coarser mesh, and their energy is on one as fine as the bicrystal's. Wherever its k-points in the plane aren't the bicrystal's, the work counts from a further single point of the bicrystal on them. The values in PBEsol and RPBE are single points on r²SCAN's structures, scaled evenly to each method's own bulk volume. The bicrystal's mesh has 112 k-points, a Gaussian smearing of 0.15 eV is extrapolated to none, and the smooth cutoff's middle is 450 eV in r²SCAN, 450 eV in PBEsol and 450 eV in RPBE. The search for lower electronic states was on for these energies.", "search": "Potentials only proposed the structures. 901 trials, many with annealing, varied the grains' slide and the boundary's number of atoms, in repeats of up to 2 coincidence cells, at the crystal's own composition. Most ran on the learned potential NEP89, and the learned potential PET-MAD ranked the best. The first two searches, which were independent, ended on the same energy. r²SCAN relaxed 4 candidates, and this is the lowest that ended soundly, or the simplest within 0.003 J/m² plus 0.7% of it. The cut is the weakest that the potential found in 703 trials, in the boundary's own repeat and a larger one. It tried flat and wavy cuts, and others from annealing which side each atom goes to, on a fitted count of broken bonds.", "lab_check": "Our energies of conducting compounds' boundaries have no lab check, as we found no usable measurement.", "our_tests": "These are of samples from all our crystals. Of 62 boundaries searched again, about three times as long and from other seeds, 4 fell by 3 to 5% in energy and no other by over 1%. In 30, grains 1.7 times as thick changed the energy by 1.3% on average (at most 6.5%), and the excess volume by 0.03 Å (10% of its mean). Relaxing 13 again, with no symmetry and the program's own tolerances and test for saddles, left 12 within 0.5%, while one grain of the other transformed. On six, VASP's r²SCAN was within 3% of our DFT code's in the work of separation, and in the energy within 4%, or 0.003 J/m² for a twin of 0.02.", "doubts": ["Its work of separation is an upper bound, as a larger repeat or a further search may find a weaker cut.", "Some of these results are doubtful; see the notes after them."], "geometry": {"relation": "The upper grain is the lower one turned by 180° about the boundary's normal.", "disorientation_deg": 60.8, "lower_grain's_directions": {"x": "[1-10]", "y": "[55-6]"}, "r²SCAN_lattice_constants_A": [4.328, 4.328, 4.328], "in_series": ["symmetric tilt about [1-10], at 80.6° (the tilt angle, which is 0° on (001))"]}, "boundary_energy_J_m2": {"r²SCAN": 2.094, "PBEsol": 1.938, "RPBE": 1.728}, "work_of_separation_J_m2": {"r²SCAN": 4.73, "PBEsol": 5.1, "RPBE": 3.85}, "agreement": "The methods agree on the sign of the boundary's energy, and span 17% of r²SCAN's value. The methods agree on the sign of the work of separation, and span 26% of r²SCAN's value.", "r²SCAN_plain_faces": {"about": "r²SCAN relaxed the perfect crystal's slab, 14 Å thick or more and in its smallest repeat, at the flat cut on this plane that the potential found weakest. Where the grains' planes differ, it's the mean of their two slabs. They weren't rebuilt, and here lie well above the faces that the boundary's own cut leaves. The work to those faces is the work of that cleaving less the boundary's energy.", "work_of_cleaving_the_perfect_crystal_J_m2": 9.54, "work_of_separation_to_those_faces_J_m2": 7.45}, "r²SCAN_form": {"about": "A bond joins unlike atoms within 2.7 Å, so any between like atoms go uncounted. An atom is disturbed if its nearest shells, of twelve or more atoms, lie, as a root mean square, over a tenth of the shortest bond from their places in either grain. A hole's radius is the distance from its middle to the nearest nucleus. Counts are for one boundary.", "excess_volume_A3_per_A2": 0.26, "repeat_in_coincidence_cells": 1, "repeat's_area_A2": 30.7, "the_boundary's_plane_is": "no mirror or glide plane", "disturbed_atoms_per_nm2": 61.9, "net_bonds_missing_per_nm2": 9.8, "bonds_cut_in_separation_per_nm2": 32.6, "shortest_distances_A": {"bicrystal": {"C–C": 1.42, "C–Ti": 2.01, "Ti–Ti": 2.75}, "bulk": {"C–C": 3.06, "C–Ti": 2.16, "Ti–Ti": 3.06}}, "roomiest_hole's_radius_A": {"bicrystal": 2.01, "bulk": 1.87}}, "r²SCAN_sites": {"about": "The 12 most disturbed of the boundary's unlike sites, and then the bulk's.", "columns": ["element", "height_over_the_boundary_A", "in_each_repeat", "bonds", "shortest_bond_A", "mean_bond_A", "voronoi_volume_A3", "bader_charge_e"], "rows": [["C", 0.77, 1, 6, 2.28, 2.33, 9.7, -1.26], ["C", -0.44, 1, 6, 2.08, 2.22, 11.3, -1.85], ["C", -0.01, 1, 5, 2.15, 2.35, 11.3, -1.19], ["Ti", 0.68, 1, 5, 2.01, 2.13, 10.8, 1.55], ["C", 1.06, 1, 5, 2.24, 2.25, 9.5, -1.31], ["Ti", -1.94, 1, 5, 2.06, 2.11, 11.3, 1.68], ["Ti", -1.19, 1, 6, 2.08, 2.25, 11.5, 1.55], ["C", -1.34, 1, 5, 2.17, 2.2, 8.9, -1.31], ["Ti", 1.93, 1, 5, 2.06, 2.14, 11.1, 1.62], ["Ti", -0.43, 1, 7, 2.1, 2.24, 10.8, 1.66], ["Ti", 2.5, 1, 7, 2.11, 2.23, 10.8, 1.71], ["Ti", -2.52, 1, 5, 2.01, 2.14, 11.7, 1.72], ["Ti", "bulk", null, 6, 2.16, 2.16, 10.1, 1.79], ["C", "bulk", null, 6, 2.16, 2.16, 10.1, -1.79]]}, "r²SCAN_other_forms": [{"repeat_in_coincidence_cells": 1, "boundary_energy_J_m2": 2.404, "excess_volume_A3_per_A2": 0.17}, {"repeat_in_coincidence_cells": 1, "boundary_energy_J_m2": 2.649, "excess_volume_A3_per_A2": 0.23}], "r²SCAN_structure": {"about": "The relaxed bicrystal, in Cartesian Å. One boundary lies at z = 12.14, and the other at about 0.", "cell": [[3.06, 0.0, 0.0], [-1.53, 10.033, 0.0], [0.0, 0.0, 24.286]], "atoms": ["Ti -0.77 9.66 0.68", "C 2.30 2.61 0.77", "C 2.30 1.22 1.06", "Ti 0.77 7.11 1.09", "Ti 2.30 4.61 1.93", "C -0.77 8.23 2.10", "Ti 0.77 2.07 2.50", "C 0.77 5.72 2.75", "Ti 0.77 9.40 3.23", "C 2.30 3.16 3.46", "Ti -0.77 6.88 3.81", "C 0.77 0.59 4.05", "Ti 0.77 4.34 4.48", "C 0.77 8.05 4.76", "Ti 2.30 1.76 5.09", "C -0.77 5.49 5.45", "Ti -0.77 9.21 5.77", "C 0.77 2.93 6.09", "Ti 0.77 6.65 6.44", "C 2.30 0.35 6.72", "Ti 2.30 4.09 7.05", "C -0.77 7.80 7.42", "Ti 0.77 1.51 7.67", "C 0.77 5.24 8.13", "Ti 0.77 8.96 8.35", "C 2.30 2.71 8.78", "Ti -0.77 6.42 9.10", "C 0.77 0.10 9.29", "Ti 0.77 3.90 9.63", "C 0.77 7.63 10.15", "Ti 2.30 1.22 10.20", "C 2.30 4.99 10.80", "Ti -0.77 8.79 10.95", "C 0.77 1.23 11.70", "Ti 0.77 6.23 11.71", "C 2.30 4.50 12.13", "Ti 2.30 0.38 12.82", "C -0.77 7.42 12.91", "C -0.77 8.82 13.21", "Ti 0.77 2.92 13.23", "Ti -0.77 5.42 14.07", "C 2.30 1.80 14.25", "Ti 0.77 7.96 14.64", "C 0.77 4.31 14.89", "Ti 0.77 0.64 15.38", "C -0.77 6.87 15.60", "Ti 2.30 3.15 15.95", "C 0.77 9.44 16.19", "Ti 0.77 5.69 16.63", "C 0.77 1.99 16.90", "Ti -0.77 8.28 17.23", "C 2.30 4.55 17.59", "Ti 2.30 0.82 17.92", "C 0.77 7.11 18.23", "Ti 0.77 3.38 18.58", "C -0.77 9.68 18.87", "Ti -0.77 5.94 19.20", "C 2.30 2.24 19.56", "Ti 0.77 8.52 19.81", "C 0.77 4.79 20.27", "Ti 0.77 1.07 20.50", "C -0.77 7.33 20.92", "Ti 2.30 3.62 21.24", "C 0.77 9.94 21.43", "Ti 0.77 6.14 21.77", "C 0.77 2.40 22.29", "Ti -0.77 8.81 22.35", "C -0.77 5.04 22.94", "Ti 2.30 1.24 23.10", "C 0.77 8.80 23.84", "Ti 0.77 3.80 23.85", "C -0.77 5.53 24.28"]}, "notes_on_the_results": {"doubts": ["On the final mesh the cleaved cell has a force of 0.2 eV/Å left.", "In r²SCAN the cleaved cell is spin-polarised."]}, "run_times": ["search for the boundary's low forms, on the learned potential NEP89 (in LAMMPS) and the learned potential PET-MAD, 2 runs: 519 to 795 s each on 16 vCPUs (Intel Xeon).", "r²SCAN relaxation of the bulk, in our DFT code (2 atoms): 14 s on 16 vCPUs (AMD EPYC).", "r²SCAN relaxation of one form of the boundary, with single points of it and of the perfect crystal, in our DFT code, 4 runs (72 atoms): 16 to 19 s each on one H100.", "r²SCAN single points of the bicrystal and the perfect crystal, in our DFT code (72 atoms): 1,119 s on 16 vCPUs (Intel Xeon).", "search for the weakest cut, on the learned potential PET-MAD, 2 runs (72 to 144 atoms): 63 to 161 s each on 16 vCPUs (AMD EPYC, Intel Xeon).", "r²SCAN relaxation and single point of the cleaved cell, in our DFT code, 2 runs (72 atoms): 3,447 to 6,503 s each on 16 vCPUs (Intel Xeon).", "search for the weakest cut, by annealing on broken bonds and then on the learned potential PET-MAD, 2 runs (72 to 144 atoms): 165 to 284 s each on 16 vCPUs (Intel Xeon).", "r²SCAN relaxation and single point of the cleaved cell, in our DFT code, 2 runs (44 to 144 atoms): 88 to 105 s each on one H100.", "r²SCAN single point of the bicrystal, on the k-points of its wider cleaved cell, in our DFT code (72 atoms): 29 s on one H100.", "PBEsol relaxation of the bulk, in our DFT code (2 atoms): 14 s on 16 vCPUs (AMD EPYC).", "PBEsol single points of the bicrystal and the perfect crystal, in our DFT code (72 atoms): 29 s on one H100.", "PBEsol single point of the cleaved cell, in our DFT code (144 atoms): 31 s on one H100.", "PBEsol single point of the bicrystal, on the k-points of its wider cleaved cell, in our DFT code (72 atoms): 24 s on one H100.", "RPBE relaxation of the bulk, in our DFT code (2 atoms): 12 s on 16 vCPUs (AMD EPYC).", "RPBE single points of the bicrystal and the perfect crystal, in our DFT code (72 atoms): 31 s on one H100.", "RPBE single point of the cleaved cell, in our DFT code (144 atoms): 42 s on one H100.", "RPBE single point of the bicrystal, on the k-points of its wider cleaved cell, in our DFT code (72 atoms): 20 s on one H100.", "r²SCAN single points of the bicrystal and the perfect crystal, in our DFT code, 2 runs (72 atoms): 49 to 57 s each on one H100.", "search for the perfect crystal's weakest flat cut, on the learned potential PET-MAD (44 atoms): 23 s on 8 vCPUs (AMD EPYC)."]}